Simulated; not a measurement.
{"series": "Adsorption of chlorinating gases on α-cristobalite SiO₂(101) with 2.4 OSiMe₃ and 2.4 OH per nm², beyond DFT", "what_changes": "the gas", "about": "These values are gathered from the members' own records, and the series may have further members that aren't given here. A pair of members is compared in the methods that have both. The methods disagree on it if two put it in opposite orders, each by more than any stated margin, and it's otherwise too close to tell if one is within that margin. Signs are counted likewise. A percentage is null where the mean size is within the margin. Agreement between methods doesn't show that they're right.", "quantities": [{"quantity": "adsorption energy, in eV", "methods_and_checks": ["Plane-wave PAW DFT, with one adsorbate in a periodic slab's cell. A learned potential proposed the poses, r²SCAN+rVV10 relaxed the best, and the other functionals took its lowest structure, which they relaxed again on metals and left as it was elsewhere, so another form may be lower in them. Each value is for the lowest structure found in which the adsorbate stays whole, counted from the clean slab and the free adsorbate, and is negative for binding. A member that reacted in every start, or in effect in its lowest structure, is missing. Reactions weren't searched for and no barrier was calculated, so a member with no remark on a lower product may be only metastable too. Members can also differ in their cell, as each one's coverage shows, and unlike surfaces in their slab's thickness and in how fully they're ended. The methods beyond DFT are single points on r²SCAN+rVV10's structures. The RPA takes the whole slab and PBEsol's orbitals, and rSE adds renormalised single excitations. A CCSD(T)-corrected value is RPA+rSE's on the slab, or failing that r²SCAN+rVV10's, plus CCSD(T)'s difference from it on a capped cluster."], "members": [{"member": "HCl", "note": "0.6 per nm²; hydrogen-bonded, reaching below the outermost atoms; in r²SCAN+rVV10 its class is unchecked against measurements; its own record has a doubt; in CCSD(T) its class is unchecked against measurements", "CCSD(T)-corrected": -0.39, "RPA+rSE": -0.41, "RPA": -0.3, "r²SCAN+rVV10": -0.49, "rev-vdW-DF2": -0.48, "RPBE-D3": -0.41, "HSE06-D3": -0.49, "ωB97M-V": -0.45}, {"member": "BCl3", "note": "0.6 per nm²; B bonded to the surface's O at 1.61 Å, reaching below the outermost atoms; the search also met a lower product of a reaction, at -0.99 eV in r²SCAN+rVV10; in r²SCAN+rVV10 its class is unchecked against measurements; its own record has a doubt; in CCSD(T) its class is unchecked against measurements", "CCSD(T)-corrected": -0.53, "RPA+rSE": -0.48, "RPA": -0.32, "r²SCAN+rVV10": -0.53, "rev-vdW-DF2": -0.4, "RPBE-D3": -0.2, "HSE06-D3": -0.59, "ωB97M-V": -0.67}], "agreement": {"margin": 0.05, "all methods": {"on_each_member's_sign": {"agree": 2, "disagree": 0}, "on_each_pair's_order": {"agree": 0, "disagree": 1}}, "RPA+rSE against CCSD(T)-corrected": {"on_each_member's_sign": {"agree": 2, "disagree": 0}, "on_each_pair's_order": {"agree": 1, "disagree": 0}, "mean_difference": 0.015, "mean_absolute_difference_as_percent_of_the_mean_size": 7.6, "mean_absolute_difference_in_changes_between_members_as_percent_of_their_mean_size": 50.0}, "RPA against CCSD(T)-corrected": {"on_each_member's_sign": {"agree": 2, "disagree": 0}, "on_each_pair's_order": {"agree": 0, "disagree": 0, "too_close_to_tell": 1}, "mean_difference": 0.15, "mean_absolute_difference_as_percent_of_the_mean_size": 32.6, "mean_absolute_difference_in_changes_between_members_as_percent_of_their_mean_size": 85.7}, "r²SCAN+rVV10 against CCSD(T)-corrected": {"on_each_member's_sign": {"agree": 2, "disagree": 0}, "on_each_pair's_order": {"agree": 0, "disagree": 0, "too_close_to_tell": 1}, "mean_difference": -0.05, "mean_absolute_difference_as_percent_of_the_mean_size": 10.9, "mean_absolute_difference_in_changes_between_members_as_percent_of_their_mean_size": 71.4}, "rev-vdW-DF2 against CCSD(T)-corrected": {"on_each_member's_sign": {"agree": 2, "disagree": 0}, "on_each_pair's_order": {"agree": 0, "disagree": 1}, "mean_difference": 0.02, "mean_absolute_difference_as_percent_of_the_mean_size": 23.9, "mean_absolute_difference_in_changes_between_members_as_percent_of_their_mean_size": 157.1}, "RPBE-D3 against CCSD(T)-corrected": {"on_each_member's_sign": {"agree": 2, "disagree": 0}, "on_each_pair's_order": {"agree": 0, "disagree": 1}, "mean_difference": 0.155, "mean_absolute_difference_as_percent_of_the_mean_size": 38.0, "mean_absolute_difference_in_changes_between_members_as_percent_of_their_mean_size": 250.0}, "HSE06-D3 against CCSD(T)-corrected": {"on_each_member's_sign": {"agree": 2, "disagree": 0}, "on_each_pair's_order": {"agree": 1, "disagree": 0}, "mean_difference": -0.08, "mean_absolute_difference_as_percent_of_the_mean_size": 17.4, "mean_absolute_difference_in_changes_between_members_as_percent_of_their_mean_size": 28.6}, "ωB97M-V against CCSD(T)-corrected": {"on_each_member's_sign": {"agree": 2, "disagree": 0}, "on_each_pair's_order": {"agree": 1, "disagree": 0}, "mean_difference": -0.1, "mean_absolute_difference_as_percent_of_the_mean_size": 21.7, "mean_absolute_difference_in_changes_between_members_as_percent_of_their_mean_size": 57.1}}}]}